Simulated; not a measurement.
{"formula": "RbPb2Cl5", "space_group": "P2_1/c", "property": "relaxed structure and ground state", "method": {"name": "LAK", "program": "VASP 6.6.1", "in_general": "The crystal is relaxed with density functional theory in VASP, a plane-wave PAW code, using LAK, a meta-GGA functional, with spin. DFT starts from a learned potential's guess (PET-MAD or PET-OMat) where that lies near the starting structure, and from the starting structure too where the guess goes far. A few collinear magnetic orders are tried wherever a moment survives, and the relaxation keeps the starting symmetry unless such an order lowers it. All this is at 0 K, for perfectly ordered crystals, without zero-point energy, spin–orbit coupling, a Hubbard U or long-range dispersion forces. VASP gives the energies, forces and stresses, and our own optimiser moves the atoms and the cell, with the stress corrected for the finite cutoff.", "caveats": ["Spin–orbit coupling, which is left out, may narrow this gap. In our tests on 186 insulators with lead, pooled over methods from PBE and r²SCAN to hybrids and G₀W₀, it took 0.3 eV off the gap in the median, and up to 1.4."]}, "values": {"volume_Å3_per_atom": 29.35, "density_g_per_cm3": 4.79, "formation_energy_eV_per_atom": -1.79, "band_gap_eV": 4.26, "least_direct_gap_eV": 4.38, "magnetic_order": "none"}, "structure": {"cell": {"a": 9.074, "b": 8.126, "c": 12.739, "beta": 90.21}, "sites": [["Rb", "4e", 0.0101, 0.0563, 0.3313], ["Pb", "4e", 0.2454, 0.5605, 0.4946], ["Pb", "4e", 0.4914, -0.0048, 0.6736], ["Cl", "4e", 0.0405, 0.182, 0.0765], ["Cl", "4e", 0.2699, 0.1512, 0.8097], ["Cl", "4e", 0.2672, 0.6855, 0.7196], ["Cl", "4e", 0.2815, 0.5415, 0.9982], ["Cl", "4e", 0.4588, 0.1662, 0.0986]], "relaxed_in": "LAK", "starting_structure": "a guess, made by putting other elements into another crystal's structure, and relaxing or resizing it with learned potentials", "before_relaxation": {"space_group": "P2_1/c", "cell": {"a": 9.014, "b": 8.106, "c": 12.666, "beta": 90.12}, "sites": [["Rb", "4e", 0.0114, 0.0579, 0.3317], ["Pb", "4e", 0.2475, 0.5637, 0.4949], ["Pb", "4e", 0.4895, 0.0015, 0.6751], ["Cl", "4e", 0.0392, 0.1801, 0.0738], ["Cl", "4e", 0.2688, 0.1462, 0.8108], ["Cl", "4e", 0.2717, 0.6862, 0.7178], ["Cl", "4e", 0.2874, 0.5456, 0.9974], ["Cl", "4e", 0.4582, 0.1634, 0.1008]]}}, "notes_on_the_results": {"notes": ["Relaxed RbPb₂Cl₅: space group P2_1/c, 32 atoms in the primitive cell, 29.35 Å³ per atom, 4.79 g/cm³", "Neighbours: Rb has 9 Cl at 3.29 to 3.79 Å. Pb1 has 7 Cl at 2.91 to 3.25 Å. Pb2 has 7 Cl at 2.93 to 3.29 Å [1 more Cl at 3.54 Å]. Cl1 has 2 Pb at 2.91 and 2.92 Å (103° apart) and 3 Rb (1 at 3.29, 1 at 3.42 and 1 at 3.79 Å). Cl2 has 2 Pb at 2.93 and 2.95 Å (106° apart) and 2 Rb at 3.36 and 3.53 Å. Cl3 has 3 Pb (1 at 3.00, 1 at 3.05 and 1 at 3.29 Å) and 2 Rb at 3.34 and 3.37 Å. Cl4 has 3 Pb (1 at 2.95, 1 at 3.04 and 1 at 3.25 Å) and 2 Rb at 3.34 and 3.43 Å. Cl5 has 4 Pb at 2.93 to 3.21 Å.", "Formation energy: −1.790 eV per atom, from bcc Rb (space group Im-3m), fcc Pb (space group Fm-3m) and Cl₂ molecules.", "Magnetism: no moments survive from a start with parallel spins.", "Band gap (LAK): 4.26 eV, indirect, from Γ to a point near k = (0.11, 0.38, 0.3). The least direct gap is 4.38 eV, at a point near k = (0.13, 0.28, 0.16). Spin–orbit coupling, which is left out, may narrow this gap. In our tests on 186 insulators with lead, pooled over methods from PBE and r²SCAN to hybrids and G₀W₀, it took 0.3 eV off the gap in the median, and up to 1.4. Here k is in the reciprocal axes of the conventional cell."]}, "run_times": {"this_calculation": ["The learned potential PET-MAD, first guess at the structure, which DFT may not use (32 atoms): 14 s on 4 vCPUs (AMD EPYC).", "VASP, LAK single point (32 atoms, 8 k-points, spin-polarised, light settings): 15 min on 16 vCPUs (AMD EPYC).", "The learned potential PET-OMat, finite-difference Hessian to precondition DFT's relaxation, 2 runs (32 atoms): 15 s each on 4 vCPUs (AMD EPYC).", "VASP, LAK relaxation (32 atoms, 8 k-points, 5 steps): 27 min on 16 vCPUs (AMD EPYC).", "VASP, LAK relaxation (32 atoms, 24 k-points, 3 steps): 15 min on 32 vCPUs (AMD EPYC).", "VASP, LAK single point with band energies (32 atoms, 12 k-points, bands at 191 k-points): 2.0 h on 16 vCPUs (AMD EPYC).", "Together these used 51 vCPU-hours."]}}